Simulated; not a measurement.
{"subject": "Diffusion of Ru along the Σ5 (310)[001] symmetric tilt boundary of Rh (fcc)", "series": ["Solutes and the host's own atoms diffusing along the Σ5 (310)[001] symmetric tilt boundary of Rh (fcc), in which the moving element changes", "Diffusion of Ru along grain boundaries of Rh (fcc), in which the boundary changes", "Diffusion of Ru along the Σ5 (310)[001] symmetric tilt boundary of metals, in which the host changes"], "method": "Plane-wave PAW r²SCAN, at a cutoff of 450 eV, with no spin–orbit coupling, zero-point energy, tunnelling or entropy. The periodic cell has 152 sites and one defect, 9.7 Å from its images. Its size is fixed, as are the atoms at its second boundary, 11.8 Å away. The perfect crystal's cell has 108 sites, and meshes that are about as dense. A learned potential proposed the defect's forms and the hops between them, some of several atoms at once, within about 4.5 Å of the boundary. An optimiser of ours then relaxed on r²SCAN's forces the forms that might be lowest, and the forms and saddles of the lowest routes, aiming at 0.03 eV/Å, on 4 k-points and with a Gaussian smearing of 0.25 eV. Those runs had no spin. It passed by those of the host's hops that the potential, corrected by the case's DFT results, put about 0.3 eV or more under their route's top. Hops in which atoms pass from site to site in a ring round the cell were left out. Each relaxed hop was traced from end to end, in steps that move no atom by more than about 1 Å, so a short one may have no points but its ends and its top. No frequencies were calculated. Each energy is a single point on 28 k-points, with a search for lower electronic states, extrapolated from a smearing of 0.15 eV. There the program solves a few k-points and interpolates to the rest, and the search's trials take a coarser mesh. The other methods are such single points on r²SCAN's deciding structures, on 28 k-points, scaled to their own volume of Rh: PBEsol (360 eV, lengths × 0.9943) and RPBE (360 eV, lengths × 1.0142). Lengths, charges and moments are r²SCAN's. A route is a chain of hops that carries Ru on without end, at least partly along the named direction, and its migration barrier is its highest point over that defect's lowest form. A guest and its vacancy or extra atom travel together, within about half the cell's width, so routes on which they part are left out. Each activation energy counts from the lowest state in its own cell, so where the boundary binds the mover it can have a higher one than the crystal and still carry more. An activation energy adds the cost of forming that defect from the lowest state of Ru in the same cell, with the host's atoms taken from or given to the perfect crystal.", "known_errors": "In random cases without a gap, a second search, twice as hard and on another potential, changed the easiest direction's value by 0.03 eV on average (2% of the mean value), and by over 0.1 eV in 4 of 32, and the other direction's by 0.02 eV on average (1% of the mean value), and by over 0.1 eV in 3 of 32. In tests, mostly of metals' grain boundaries, a new search in a cell of about twice the area changed the easiest direction's value by 0.15 eV on average (8% of the mean value), and by over 0.1 eV in 7 of 12, and the other direction's by 0.13 eV on average (6% of the mean value), and by over 0.1 eV in 3 of 11. One ordered boundary or interface at 0 K isn't a real one, which is more disordered and has many routes.", "lab_check": "This sort missed its lab check, of activation energies in metals. Differences between guests in one metal were off by 0.41 eV, or 148% of their measured size. Differences between metals' self-diffusion were off by 0.50 eV, or 54% of their measured size. Most guests' measurements are of the triple product, which includes segregation, and were compared with the route's top over the guest in the perfect crystal. The median of three of our higher-energy boundaries stood for a polycrystal. Each was taken in its easiest direction, though a real polycrystal needs the harder ones too.", "clean_boundary": {"method": "r²SCAN", "crystal": "fcc", "sigma": 5, "disorientation_deg": 36.87, "energy_J_m2": 1.458, "excess_volume_A": 0.35, "work_of_separation_J_m2": 4.14, "roomiest_hole_radius_A": 2.08, "roomiest_hole_radius_in_the_bulk_A": 1.9, "repeat_in_coincidence_cells": 1, "found_by": "A search of 3,467 trials on interatomic potentials, ranked by the learned PET-MAD, varied the grains' slide, the boundary's number of atoms and its repeat, at the crystal's composition. r²SCAN relaxed the lowest candidates, and this is the lowest of those that ended soundly, or the simplest that ties with it."}, "doubts": ["Some of these results are doubtful; see the notes after them."], "in_the_perfect_crystal": [{"defect": "Ru on a site", "searched": {"PET-MAD": {"starts": 5, "forms": 1}, "r²SCAN": {"forms": 1}}, "forms": [{"form": "A", "Ru": {"neighbours_A": {"Rh": [2.67, 2.67, 2.67, 2.67, 2.67, 2.67, 2.67, 2.67, 2.67, 2.67, 2.67, 2.67]}, "next_atom_beyond_those_A": 3.8, "Voronoi_volume_A3": 13.5, "from_the_nearest_Rh_site_A": 0.0, "Bader_charge_e": 0.25}, "over_the_lowest_form_eV": {"r²SCAN": 0.0}}], "lowest_form_over_the_lowest_state_of_Ru_here_eV": {"r²SCAN": 0.0, "PBEsol": 0.0, "RPBE": 0.0}}, {"defect": "Ru in place of Rh, with one Rh vacancy", "searched": {"PET-MAD": {"starts": 20, "forms": 5, "paths": 11}, "r²SCAN": {"forms": 5, "paths": 1}}, "forms": [{"form": "A", "Ru": {"neighbours_A": {"Rh": [2.66, 2.66, 2.66, 2.66, 2.67, 2.67, 2.68, 2.68, 2.68, 2.68, 2.69, 2.69]}, "next_atom_beyond_those_A": 3.79, "Voronoi_volume_A3": 13.6, "from_the_nearest_Rh_site_A": 0.02, "Bader_charge_e": 0.26}, "emptiest_Rh_site_before_it_was_emptied": {"neighbours_A": {"Rh": [2.69, 2.69, 2.69, 2.69, 2.69, 2.69, 2.69, 2.69, 2.69, 2.69, 2.69, 2.69]}, "next_atom_beyond_those_A": 3.8, "Voronoi_volume_A3": 13.7}, "nearest_atom_to_that_site_now_A": 2.64, "Ru_to_that_A": 5.35, "over_the_lowest_form_eV": {"r²SCAN": 0.0}}, {"form": "B", "Ru": {"neighbours_A": {"Rh": [2.66, 2.66, 2.66, 2.66, 2.67, 2.67, 2.67, 2.67, 2.69, 2.69, 2.69, 2.69]}, "next_atom_beyond_those_A": 3.8, "Voronoi_volume_A3": 13.5, "from_the_nearest_Rh_site_A": 0.02, "Bader_charge_e": 0.23}, "emptiest_Rh_site_before_it_was_emptied": {"neighbours_A": {"Rh": [2.69, 2.69, 2.69, 2.69, 2.69, 2.69, 2.69, 2.69, 2.69, 2.69, 2.69, 2.69]}, "next_atom_beyond_those_A": 3.8, "Voronoi_volume_A3": 13.7}, "nearest_atom_to_that_site_now_A": 2.64, "Ru_to_that_A": 3.78, "over_the_lowest_form_eV": {"r²SCAN": 0.02}}, {"form": "C", "Ru": {"neighbours_A": {"Rh": [2.67, 2.67, 2.67, 2.67, 2.67, 2.67, 2.67, 2.68, 2.68, 2.68, 2.69, 2.69]}, "next_atom_beyond_those_A": 3.8, "Voronoi_volume_A3": 13.5, "from_the_nearest_Rh_site_A": 0.0, "Bader_charge_e": 0.24}, "emptiest_Rh_site_before_it_was_emptied": {"neighbours_A": {"Rh": [2.69, 2.69, 2.69, 2.69, 2.69, 2.69, 2.69, 2.69, 2.69, 2.69, 2.69, 2.69]}, "next_atom_beyond_those_A": 3.8, "Voronoi_volume_A3": 13.7}, "nearest_atom_to_that_site_now_A": 2.64, "Ru_to_that_A": 4.65, "over_the_lowest_form_eV": {"r²SCAN": 0.05}}, {"form": "D", "Ru": {"neighbours_A": {"Rh": [2.63, 2.64, 2.64, 2.64, 2.66, 2.66, 2.66, 2.68, 2.68, 2.68, 2.68]}, "next_atom_beyond_those_A": 3.76, "Voronoi_volume_A3": 14.3, "from_the_nearest_Rh_site_A": 0.01, "Bader_charge_e": 0.25}, "emptiest_Rh_site_before_it_was_emptied": {"neighbours_A": {"Rh": [2.69, 2.69, 2.69, 2.69, 2.69, 2.69, 2.69, 2.69, 2.69, 2.69, 2.69, 2.69]}, "next_atom_beyond_those_A": 3.8, "Voronoi_volume_A3": 13.7}, "nearest_atom_to_that_site_now_A": 2.63, "Ru_to_that_A": 2.67, "over_the_lowest_form_eV": {"r²SCAN": 0.08}}], "lowest_form_over_the_lowest_state_of_Ru_here_eV": {"r²SCAN": 1.79, "PBEsol": 2.03, "RPBE": 1.68}, "main_hops": [{"hop": 1, "between_forms": ["D", "D"], "atoms_that_move_A": [["Ru", 2.66]], "Ru_at_the_top": {"neighbours_A": {"Rh": [2.44, 2.44, 2.44, 2.44, 2.88, 2.89, 2.9, 2.9]}, "next_atom_beyond_those_A": 3.53, "Voronoi_volume_A3": 17.0, "Bader_charge_e": 0.4, "moment_muB": 1.63}, "top_over_its_two_ends_eV": {"r²SCAN": [2.04, 2.04]}, "top_over_the_lowest_form_eV": {"r²SCAN": 2.12}}], "lowest_route_in_any_direction": {"hops_in_a_repeat": 4, "repeat_A": 2.69, "highest_hop": 1, "migration_barrier_eV": {"r²SCAN": 2.12, "PBEsol": 2.41, "RPBE": 2.08}}}, {"defect": "Ru as an interstitial, or on a site beside an interstitial Rh atom", "not_calculated": "The learned potential put this defect's forms, and any routes that it found, over 1 eV above another's."}], "at_the_boundary": [{"defect": "Ru on a site", "searched": {"PET-MAD": {"starts": 23, "forms": 7}, "r²SCAN": {"forms": 5}}, "forms": [{"form": "A", "Ru": {"height_A": 3.47, "neighbours_A": {"Rh": [2.61, 2.61, 2.66, 2.67, 2.68, 2.68, 2.68, 2.68, 2.68, 2.69, 2.69, 2.72]}, "next_atom_beyond_those_A": 3.8, "Voronoi_volume_A3": 13.5, "from_the_nearest_Rh_site_A": 0.02, "Bader_charge_e": 0.27}, "over_the_lowest_form_eV": {"r²SCAN": 0.0}}, {"form": "B", "Ru": {"height_A": 1.79, "neighbours_A": {"Rh": [2.44, 2.58, 2.58, 2.61, 2.61, 2.62, 2.66, 2.66, 2.7, 2.7]}, "next_atom_beyond_those_A": 3.6, "Voronoi_volume_A3": 14.0, "from_the_nearest_Rh_site_A": 0.03, "Bader_charge_e": 0.25}, "over_the_lowest_form_eV": {"r²SCAN": 0.11}}], "lowest_form_over_the_lowest_state_of_Ru_here_eV": {"r²SCAN": 0.0, "PBEsol": 0.0, "RPBE": 0.0}}, {"defect": "Ru in place of Rh, with one Rh vacancy", "searched": {"PET-MAD": {"starts": 167, "forms": 149, "paths": 415}, "r²SCAN": {"forms": 29, "paths": 13, "further_tops_looked_at": 21}}, "forms": [{"form": "A", "Ru": {"height_A": 1.78, "neighbours_A": {"Rh": [2.42, 2.56, 2.58, 2.61, 2.61, 2.62, 2.63, 2.67, 2.71, 2.76]}, "next_atom_beyond_those_A": 3.57, "Voronoi_volume_A3": 14.0, "from_the_nearest_Rh_site_A": 0.05, "Bader_charge_e": 0.24}, "emptiest_Rh_site_before_it_was_emptied": {"height_A": 1.77, "neighbours_A": {"Rh": [2.45, 2.6, 2.63, 2.63, 2.64, 2.64, 2.67, 2.67, 2.72, 2.72]}, "next_atom_beyond_those_A": 3.56, "Voronoi_volume_A3": 14.3}, "nearest_atom_to_that_site_now_A": 2.18, "Ru_to_that_A": 3.8, "over_the_lowest_form_eV": {"r²SCAN": 0.0}}, {"form": "B", "Ru": {"height_A": 2.82, "neighbours_A": {"Rh": [2.57, 2.62, 2.65, 2.67, 2.69, 2.69, 2.7, 2.7, 2.7, 2.71, 2.72, 2.73]}, "next_atom_beyond_those_A": 3.75, "Voronoi_volume_A3": 13.6, "from_the_nearest_Rh_site_A": 0.05, "Bader_charge_e": 0.25}, "emptiest_Rh_site_before_it_was_emptied": {"height_A": 1.77, "neighbours_A": {"Rh": [2.45, 2.6, 2.63, 2.63, 2.64, 2.64, 2.67, 2.67, 2.72, 2.72]}, "next_atom_beyond_those_A": 3.56, "Voronoi_volume_A3": 14.3}, "nearest_atom_to_that_site_now_A": 2.17, "Ru_to_that_A": 4.64, "over_the_lowest_form_eV": {"r²SCAN": 0.01}}, {"form": "C", "Ru": {"height_A": 2.81, "neighbours_A": {"Rh": [2.6, 2.64, 2.64, 2.65, 2.66, 2.69, 2.69, 2.7, 2.7, 2.72, 2.73, 2.73]}, "next_atom_beyond_those_A": 3.81, "Voronoi_volume_A3": 13.6, "from_the_nearest_Rh_site_A": 0.09, "Bader_charge_e": 0.23}, "emptiest_Rh_site_before_it_was_emptied": {"height_A": 1.77, "neighbours_A": {"Rh": [2.45, 2.6, 2.63, 2.63, 2.64, 2.64, 2.67, 2.67, 2.72, 2.72]}, "next_atom_beyond_those_A": 3.56, "Voronoi_volume_A3": 14.3}, "nearest_atom_to_that_site_now_A": 2.18, "Ru_to_that_A": 3.67, "over_the_lowest_form_eV": {"r²SCAN": 0.04}}, {"form": "D", "Ru": {"height_A": 0.57, "neighbours_A": {"Rh": [2.37, 2.54, 2.56, 2.56, 2.56, 2.69, 2.7, 2.7, 2.76]}, "next_atom_beyond_those_A": 3.18, "Voronoi_volume_A3": 14.0, "from_the_nearest_Rh_site_A": 0.04, "Bader_charge_e": 0.23}, "emptiest_Rh_site_before_it_was_emptied": {"height_A": 0.58, "neighbours_A": {"Rh": [2.45, 2.59, 2.59, 2.6, 2.61, 2.7, 2.7, 2.72, 2.72]}, "next_atom_beyond_those_A": 3.22, "Voronoi_volume_A3": 14.4}, "nearest_atom_to_that_site_now_A": 2.22, "Ru_to_that_A": 4.98, "over_the_lowest_form_eV": {"r²SCAN": 0.27}}, {"form": "E", "Ru": {"height_A": 1.01, "neighbours_A": {"Rh": [2.64, 2.65, 2.66, 2.67, 2.68, 2.68, 2.69, 2.7, 2.72]}, "next_atom_beyond_those_A": 3.22, "Voronoi_volume_A3": 16.3, "from_the_nearest_Rh_site_A": 0.04, "Bader_charge_e": 0.25, "moment_muB": 0.66}, "emptiest_Rh_site_before_it_was_emptied": {"height_A": 0.58, "neighbours_A": {"Rh": [2.45, 2.59, 2.59, 2.6, 2.61, 2.7, 2.7, 2.72, 2.72]}, "next_atom_beyond_those_A": 3.22, "Voronoi_volume_A3": 14.4}, "nearest_atom_to_that_site_now_A": 2.19, "Ru_to_that_A": 2.74, "over_the_lowest_form_eV": {"r²SCAN": 0.45}}, {"form": "F", "Ru": {"height_A": 1.54, "neighbours_A": {"Rh": [2.41, 2.46, 2.55, 2.6, 2.62, 2.67, 2.72, 2.78]}, "next_atom_beyond_those_A": 3.39, "Voronoi_volume_A3": 16.1, "from_the_nearest_Rh_site_A": 1.48, "Bader_charge_e": 0.27}, "emptiest_Rh_site_before_it_was_emptied": {"height_A": 1.77, "neighbours_A": {"Rh": [2.45, 2.6, 2.63, 2.63, 2.64, 2.64, 2.67, 2.67, 2.72, 2.72]}, "next_atom_beyond_those_A": 3.56, "Voronoi_volume_A3": 14.3}, "nearest_atom_to_that_site_now_A": 1.57, "Ru_to_that_A": 1.57, "over_the_lowest_form_eV": {"r²SCAN": 0.82}}], "lowest_form_over_the_lowest_state_of_Ru_here_eV": {"r²SCAN": 1.42, "PBEsol": 1.55, "RPBE": 1.3}, "main_hops": [{"hop": 1, "between_forms": ["one that isn't listed", "one that isn't listed"], "atoms_that_move_A": [["Rh", 2.61]], "Rh_at_the_top": {"height_A": 0.56, "neighbours_A": {"Rh": [2.43, 2.5, 2.52, 2.67, 2.67, 2.84, 3.04]}, "next_atom_beyond_those_A": 3.21, "Voronoi_volume_A3": 17.9, "Bader_charge_e": 0.02}, "top_over_the_lowest_form_eV": {"r²SCAN": 0.92}}, {"hop": 2, "between_forms": ["one that isn't listed", "one that isn't listed"], "atoms_that_move_A": [["Rh", 2.11]], "Rh_at_the_top": {"height_A": 0.53, "neighbours_A": {"Ru": [2.41], "Rh": [2.53, 2.54, 2.65, 2.65, 2.81, 3.08]}, "next_atom_beyond_those_A": 3.25, "Voronoi_volume_A3": 18.0, "Bader_charge_e": -0.0}, "top_over_the_lowest_form_eV": {"r²SCAN": 0.93}}, {"hop": 3, "between_forms": ["one that isn't listed", "one that isn't listed"], "atoms_that_move_A": [["Rh", 2.54]], "Rh_at_the_top": {"height_A": 0.57, "neighbours_A": {"Rh": [2.46, 2.53, 2.65, 2.7, 2.87, 2.95], "Ru": [2.48]}, "next_atom_beyond_those_A": 3.11, "Voronoi_volume_A3": 17.9, "Bader_charge_e": -0.0}, "top_over_the_lowest_form_eV": {"r²SCAN": 0.94}}, {"hop": 4, "between_forms": ["F", "A"], "atoms_that_move_A": [["Rh", 2.73], ["Ru", 1.59]], "Ru_at_the_top": {"height_A": 1.58, "neighbours_A": {"Rh": [2.41, 2.46, 2.48, 2.6, 2.64, 2.79, 2.86, 3.02]}, "next_atom_beyond_those_A": 3.12, "Voronoi_volume_A3": 16.4, "Bader_charge_e": 0.28, "moment_muB": 0.64}, "top_over_its_two_ends_eV": {"r²SCAN": [0.14, 0.96]}, "top_over_the_lowest_form_eV": {"r²SCAN": 0.96}}, {"hop": 5, "between_forms": ["E", "one that isn't listed"], "atoms_that_move_A": [["Rh", 2.25]], "Rh_at_the_top": {"height_A": 1.12, "neighbours_A": {"Rh": [2.48, 2.55, 2.56, 2.64], "Ru": [2.49]}, "next_atom_beyond_those_A": 2.95, "Voronoi_volume_A3": 17.6, "Bader_charge_e": 0.01}, "top_over_the_lowest_form_eV": {"r²SCAN": 0.99}}, {"hop": 6, "between_forms": ["one that isn't listed", "one that isn't listed"], "atoms_that_move_A": [["Rh", 2.57], ["Ru", 2.1]], "Ru_at_the_top": {"height_A": 0.55, "neighbours_A": {"Rh": [2.38, 2.45, 2.48, 2.52, 2.61, 2.67, 2.92, 2.94]}, "next_atom_beyond_those_A": 3.19, "Voronoi_volume_A3": 15.5, "Bader_charge_e": 0.28}, "top_over_the_lowest_form_eV": {"r²SCAN": 1.01}}, {"hop": 7, "between_forms": ["one that isn't listed", "one that isn't listed"], "atoms_that_move_A": [["Rh", 2.65]], "Rh_at_the_top": {"height_A": 1.6, "neighbours_A": {"Rh": [2.44, 2.5, 2.5, 2.63, 2.66, 2.91, 2.98], "Ru": [2.84]}, "next_atom_beyond_those_A": 3.12, "Voronoi_volume_A3": 16.8, "Bader_charge_e": 0.02}, "top_over_the_lowest_form_eV": {"r²SCAN": 1.02}}, {"hop": 8, "between_forms": ["E", "D"], "atoms_that_move_A": [["Ru", 2.73], ["Rh", 2.3]], "Ru_at_the_top": {"height_A": 0.12, "neighbours_A": {"Rh": [2.37, 2.4, 2.49, 2.54, 2.72, 2.75, 2.82]}, "next_atom_beyond_those_A": 3.15, "Voronoi_volume_A3": 15.7, "Bader_charge_e": 0.27}, "top_over_its_two_ends_eV": {"r²SCAN": [0.67, 0.85]}, "top_over_the_lowest_form_eV": {"r²SCAN": 1.11}}], "lowest_route_along_[001]": {"hops_in_a_repeat": 14, "repeat_A": {"[001]": 3.8, "[1-30]": 0.0}, "highest_hop": 4, "migration_barrier_eV": {"r²SCAN": 0.96, "PBEsol": 1.05, "RPBE": 0.92}}, "lowest_route_along_[1-30]": {"hops_in_a_repeat": 18, "repeat_A": {"[001]": 0.0, "[1-30]": 6.01}, "highest_hop": 8, "migration_barrier_eV": {"r²SCAN": 1.11, "PBEsol": 1.18, "RPBE": 1.01}}}, {"defect": "Ru as an interstitial, or on a site beside an interstitial Rh atom", "searched": {"PET-MAD": {"starts": 147, "forms": 57, "paths": 1218}, "r²SCAN": {"forms": 16, "paths": 13, "further_tops_looked_at": 6}}, "forms": [{"form": "A", "Ru": {"height_A": 2.41, "neighbours_A": {"Rh": [2.49, 2.54, 2.56, 2.56, 2.56, 2.6, 2.64, 2.66, 2.67, 2.78, 2.83]}, "next_atom_beyond_those_A": 3.55, "Voronoi_volume_A3": 13.2, "from_the_nearest_Rh_site_A": 0.16, "Bader_charge_e": 0.24}, "Rh_atom_farthest_off_a_site": {"height_A": 1.22, "neighbours_A": {"Rh": [2.45, 2.48, 2.52, 2.52, 2.61, 2.65, 2.77, 2.78, 2.82, 3.1]}, "next_atom_beyond_those_A": 3.43, "Voronoi_volume_A3": 14.4, "from_the_nearest_Rh_site_A": 1.47}, "Ru_to_that_A": 4.09, "host_atoms_well_off_their_sites": 4, "over_the_lowest_form_eV": {"r²SCAN": 0.0}}, {"form": "B", "Ru": {"height_A": 3.62, "neighbours_A": {"Rh": [2.46, 2.58, 2.59, 2.59, 2.6, 2.67, 2.67, 2.67, 2.69, 2.7, 2.75]}, "next_atom_beyond_those_A": 3.68, "Voronoi_volume_A3": 13.4, "from_the_nearest_Rh_site_A": 0.14, "Bader_charge_e": 0.24}, "Rh_atom_farthest_off_a_site": {"height_A": 1.21, "neighbours_A": {"Rh": [2.45, 2.49, 2.51, 2.52, 2.61, 2.67, 2.74, 2.76, 2.84]}, "next_atom_beyond_those_A": 3.1, "Voronoi_volume_A3": 14.4, "from_the_nearest_Rh_site_A": 1.47}, "Ru_to_that_A": 4.07, "host_atoms_well_off_their_sites": 4, "over_the_lowest_form_eV": {"r²SCAN": 0.03}}, {"form": "C", "Ru": {"height_A": 2.34, "neighbours_A": {"Rh": [2.54, 2.6, 2.62, 2.65, 2.65, 2.66, 2.66, 2.69, 2.69, 2.71, 2.72, 2.75]}, "next_atom_beyond_those_A": 3.73, "Voronoi_volume_A3": 13.3, "from_the_nearest_Rh_site_A": 0.1, "Bader_charge_e": 0.25}, "Rh_atom_farthest_off_a_site": {"height_A": 1.22, "neighbours_A": {"Rh": [2.45, 2.48, 2.52, 2.52, 2.62, 2.65, 2.74, 2.78, 2.83]}, "next_atom_beyond_those_A": 3.11, "Voronoi_volume_A3": 14.5, "from_the_nearest_Rh_site_A": 1.47}, "Ru_to_that_A": 3.73, "host_atoms_well_off_their_sites": 4, "over_the_lowest_form_eV": {"r²SCAN": 0.04}}, {"form": "D", "Ru": {"height_A": 1.83, "neighbours_A": {"Rh": [2.45, 2.54, 2.55, 2.57, 2.59, 2.6, 2.64, 2.65, 2.67, 2.83]}, "next_atom_beyond_those_A": 3.53, "Voronoi_volume_A3": 13.7, "from_the_nearest_Rh_site_A": 0.14, "Bader_charge_e": 0.24}, "Rh_atom_farthest_off_a_site": {"height_A": 1.19, "neighbours_A": {"Rh": [2.45, 2.5, 2.51, 2.52, 2.69, 2.73, 2.75, 2.86, 3.03], "Ru": [2.59]}, "next_atom_beyond_those_A": 3.36, "Voronoi_volume_A3": 14.4, "from_the_nearest_Rh_site_A": 1.52}, "Ru_to_that_A": 2.59, "host_atoms_well_off_their_sites": 4, "over_the_lowest_form_eV": {"r²SCAN": 0.05}}, {"form": "E", "Ru": {"height_A": 1.86, "neighbours_A": {"Rh": [2.46, 2.49, 2.55, 2.55, 2.58, 2.59, 2.67, 2.68, 2.72, 2.73]}, "next_atom_beyond_those_A": 3.62, "Voronoi_volume_A3": 13.7, "from_the_nearest_Rh_site_A": 0.16, "Bader_charge_e": 0.25}, "Rh_atom_farthest_off_a_site": {"height_A": 1.22, "neighbours_A": {"Rh": [2.45, 2.48, 2.51, 2.52, 2.62, 2.65, 2.74, 2.77, 2.82]}, "next_atom_beyond_those_A": 3.12, "Voronoi_volume_A3": 14.4, "from_the_nearest_Rh_site_A": 1.46}, "Ru_to_that_A": 6.05, "host_atoms_well_off_their_sites": 4, "over_the_lowest_form_eV": {"r²SCAN": 0.06}}, {"form": "F", "Ru": {"height_A": 0.01, "neighbours_A": {"Rh": [2.48, 2.52, 2.54, 2.62, 2.62, 2.65, 2.66, 2.68, 2.75, 2.91]}, "next_atom_beyond_those_A": 3.33, "Voronoi_volume_A3": 14.3, "from_the_nearest_Rh_site_A": 1.18, "Bader_charge_e": 0.25}, "Rh_atom_farthest_off_a_site": {"height_A": 1.22, "neighbours_A": {"Rh": [2.45, 2.48, 2.56, 2.61, 2.67, 2.79, 2.8, 2.81, 3.08], "Ru": [2.48]}, "next_atom_beyond_those_A": 3.47, "Voronoi_volume_A3": 14.5, "from_the_nearest_Rh_site_A": 1.5}, "Ru_to_that_A": 2.48, "host_atoms_well_off_their_sites": 3, "over_the_lowest_form_eV": {"r²SCAN": 0.14}}, {"form": "G", "Ru": {"height_A": 1.79, "neighbours_A": {"Rh": [2.4, 2.47, 2.49, 2.49, 2.54, 2.6, 2.61, 2.68, 2.78, 3.03]}, "next_atom_beyond_those_A": 3.51, "Voronoi_volume_A3": 13.5, "from_the_nearest_Rh_site_A": 0.31, "Bader_charge_e": 0.26}, "Rh_atom_farthest_off_a_site": {"height_A": 0.83, "neighbours_A": {"Ru": [2.4], "Rh": [2.42, 2.45, 2.5, 2.51, 2.57, 2.59, 2.68, 2.94, 2.96]}, "next_atom_beyond_those_A": 3.32, "Voronoi_volume_A3": 13.1, "from_the_nearest_Rh_site_A": 1.77}, "Ru_to_that_A": 2.4, "host_atoms_well_off_their_sites": 2, "over_the_lowest_form_eV": {"r²SCAN": 0.15}}, {"form": "H", "Ru": {"height_A": 1.25, "neighbours_A": {"Rh": [2.44, 2.45, 2.48, 2.49, 2.62, 2.65, 2.67, 2.77, 2.8]}, "next_atom_beyond_those_A": 3.16, "Voronoi_volume_A3": 14.1, "from_the_nearest_Rh_site_A": 1.42, "Bader_charge_e": 0.24}, "Rh_atom_farthest_off_a_site": {"height_A": 1.22, "neighbours_A": {"Rh": [2.46, 2.48, 2.51, 2.52, 2.62, 2.72, 2.79, 2.8], "Ru": [2.65]}, "next_atom_beyond_those_A": 3.1, "Voronoi_volume_A3": 14.3, "from_the_nearest_Rh_site_A": 1.48}, "Ru_to_that_A": 2.65, "host_atoms_well_off_their_sites": 3, "over_the_lowest_form_eV": {"r²SCAN": 0.16}}, {"form": "I", "Ru": {"height_A": 1.09, "neighbours_A": {"Rh": [2.59, 2.65, 2.66, 2.66, 2.69, 2.69, 2.69, 2.7, 2.72, 2.72, 2.78]}, "next_atom_beyond_those_A": 3.59, "Voronoi_volume_A3": 14.5, "from_the_nearest_Rh_site_A": 0.1, "Bader_charge_e": 0.22}, "Rh_atom_farthest_off_a_site": {"height_A": 1.21, "neighbours_A": {"Rh": [2.45, 2.49, 2.51, 2.52, 2.61, 2.66, 2.72, 2.86, 3.08], "Ru": [2.78]}, "next_atom_beyond_those_A": 3.36, "Voronoi_volume_A3": 14.4, "from_the_nearest_Rh_site_A": 1.49}, "Ru_to_that_A": 2.78, "host_atoms_well_off_their_sites": 4, "over_the_lowest_form_eV": {"r²SCAN": 0.24}}], "lowest_form_over_the_lowest_state_of_Ru_here_eV": {"r²SCAN": 1.14, "PBEsol": 1.22, "RPBE": 1.03}, "main_hops": [{"hop": 1, "between_forms": ["one that isn't listed", "G"], "atoms_that_move_A": [["Rh", 1.61], ["Rh", 1.08], ["Rh", 1.07]], "Rh_at_the_top": {"height_A": 1.16, "neighbours_A": {"Rh": [2.36, 2.46, 2.46, 2.51, 2.64, 2.64, 2.79, 2.79]}, "next_atom_beyond_those_A": 3.05, "Voronoi_volume_A3": 14.2, "Bader_charge_e": 0.02}, "top_over_the_lowest_form_eV": {"r²SCAN": 0.27}}, {"hop": 2, "between_forms": ["H", "G"], "atoms_that_move_A": [["Ru", 1.15], ["Rh", 1.06]], "Ru_at_the_top": {"height_A": 1.5, "neighbours_A": {"Rh": [2.43, 2.44, 2.45, 2.47, 2.51, 2.6, 2.68, 2.93, 2.98, 3.02]}, "next_atom_beyond_those_A": 3.47, "Voronoi_volume_A3": 13.9, "Bader_charge_e": 0.25}, "top_over_its_two_ends_eV": {"r²SCAN": [0.13, 0.14]}, "top_over_the_lowest_form_eV": {"r²SCAN": 0.29}}, {"hop": 3, "between_forms": ["H", "one that isn't listed"], "atoms_that_move_A": [["Rh", 1.28], ["Rh", 1.13], ["Ru", 0.9]], "Ru_at_the_top": {"height_A": 0.91, "neighbours_A": {"Rh": [2.45, 2.45, 2.46, 2.49, 2.49, 2.53, 2.61, 2.64, 2.74, 2.79]}, "next_atom_beyond_those_A": 3.45, "Voronoi_volume_A3": 12.7, "Bader_charge_e": 0.22}, "top_over_the_lowest_form_eV": {"r²SCAN": 0.34}}, {"hop": 4, "between_forms": ["E", "D"], "atoms_that_move_A": [["Rh", 1.47], ["Rh", 1.41], ["Rh", 1.16], ["Rh", 1.13], ["Rh", 1.1]], "Rh_at_the_top": {"height_A": 1.64, "neighbours_A": {"Rh": [2.44, 2.46, 2.46, 2.49, 2.6, 2.62, 2.63, 2.85]}, "next_atom_beyond_those_A": 3.15, "Voronoi_volume_A3": 14.3, "Bader_charge_e": 0.01}, "top_over_its_two_ends_eV": {"r²SCAN": [0.29, 0.3]}, "top_over_the_lowest_form_eV": {"r²SCAN": 0.35}}, {"hop": 5, "between_forms": ["D", "one that isn't listed"], "atoms_that_move_A": [["Rh", 1.52], ["Rh", 1.49], ["Rh", 1.25], ["Rh", 1.19], ["Rh", 1.09]], "Rh_at_the_top": {"height_A": 1.63, "neighbours_A": {"Rh": [2.45, 2.46, 2.46, 2.49, 2.59, 2.63, 2.63, 2.85]}, "next_atom_beyond_those_A": 3.15, "Voronoi_volume_A3": 14.3, "Bader_charge_e": 0.01}, "top_over_the_lowest_form_eV": {"r²SCAN": 0.35}}, {"hop": 6, "between_forms": ["I", "one that isn't listed"], "atoms_that_move_A": [["Rh", 1.38], ["Rh", 1.23], ["Rh", 1.16], ["Ru", 0.96]], "Ru_at_the_top": {"height_A": 1.2, "neighbours_A": {"Rh": [2.52, 2.6, 2.6, 2.62, 2.64, 2.65, 2.66, 2.67, 2.71, 2.79, 2.82]}, "next_atom_beyond_those_A": 3.58, "Voronoi_volume_A3": 14.0, "Bader_charge_e": 0.24}, "top_over_the_lowest_form_eV": {"r²SCAN": 0.46}}, {"hop": 7, "between_forms": ["F", "I"], "atoms_that_move_A": [["Rh", 1.67], ["Rh", 1.63], ["Rh", 1.46], ["Rh", 1.45], ["Ru", 1.26], ["Rh", 1.19], ["Rh", 1.17]], "Ru_at_the_top": {"height_A": 0.7, "neighbours_A": {"Rh": [2.52, 2.6, 2.61, 2.65, 2.67, 2.73, 2.82, 2.82, 2.93, 3.15, 3.24, 3.25, 3.27, 3.29]}, "next_atom_beyond_those_A": 3.72, "Voronoi_volume_A3": 15.5, "Bader_charge_e": 0.27, "moment_muB": 0.82}, "top_over_its_two_ends_eV": {"r²SCAN": [0.36, 0.26]}, "top_over_the_lowest_form_eV": {"r²SCAN": 0.5}}], "lowest_route_along_[001]": {"hops_in_a_repeat": 10, "repeat_A": {"[001]": 3.8, "[1-30]": 0.0}, "highest_hop": 5, "migration_barrier_eV": {"r²SCAN": 0.35, "PBEsol": 0.35, "RPBE": 0.32}}, "lowest_route_along_[1-30]": {"hops_in_a_repeat": 8, "repeat_A": {"[001]": 0.0, "[1-30]": 6.01}, "highest_hop": 7, "migration_barrier_eV": {"r²SCAN": 0.5, "PBEsol": 0.49, "RPBE": 0.48}}}], "result": {"in the perfect crystal": {"carried_in_r²SCAN_by": "Ru in place of Rh, with one Rh vacancy", "activation_energy_eV": {"r²SCAN": 3.91, "PBEsol": 4.44, "RPBE": 3.76}}, "along [001]": {"carried_in_r²SCAN_by": "Ru as an interstitial, or on a site beside an interstitial Rh atom", "activation_energy_eV": {"r²SCAN": 1.49, "PBEsol": 1.56, "RPBE": 1.35}}, "along [1-30]": {"carried_in_r²SCAN_by": "Ru as an interstitial, or on a site beside an interstitial Rh atom", "activation_energy_eV": {"r²SCAN": 1.65, "PBEsol": 1.7, "RPBE": 1.51}}, "segregation_energy_eV_negative_if_bound": {"r²SCAN": -0.09, "PBEsol": -0.09, "RPBE": -0.08}, "easiest_top_over_the_lowest_state_in_the_perfect_crystal_eV": {"r²SCAN": 1.41, "PBEsol": 1.48, "RPBE": 1.27}, "easiest_direction_less_the_perfect_crystal_eV": {"r²SCAN": -2.42, "PBEsol": -2.87, "RPBE": -2.4}, "agreement": "The methods agree on the sign. In r²SCAN, PBEsol and RPBE the activation energy is lower along the boundary. They span 0.47 eV, or 16% of the largest.", "with_the_segregation_energy_counted": {"about": "That difference plus the segregation energy is the change in the activation energy of the flux of Ru, while it's dilute and in equilibrium with the perfect crystal. A strongly bound one soon fills its sites, and then gains less.", "easiest_direction_less_the_perfect_crystal_eV": {"r²SCAN": -2.51, "PBEsol": -2.96, "RPBE": -2.48}, "agreement": "The methods agree on the sign. In r²SCAN, PBEsol and RPBE that flux has a lower activation energy along the boundary. They span 0.48 eV, or 16% of the largest."}, "log10_rates": {"about": "The common logarithm of (kT/h) exp(−E/kT), per second, with that activation energy as E. The prefactor is assumed, and entropies and correlation are left out, so it may be off by a few powers of ten.", "at_100_C": {"easiest direction": {"r²SCAN": -7.2, "PBEsol": -8.2, "RPBE": -5.3, "spread": 2.9}, "perfect crystal": {"r²SCAN": -39.9, "PBEsol": -47.1, "RPBE": -37.9, "spread": 9.2}}, "at_400_C": {"easiest direction": {"r²SCAN": 2.0, "PBEsol": 1.5, "RPBE": 3.0, "spread": 1.5}, "perfect crystal": {"r²SCAN": -16.1, "PBEsol": -20.1, "RPBE": -15.0, "spread": 5.1}}}}, "structures": {"of": "Ru as an interstitial, or on a site beside an interstitial Rh atom, at the boundary, relaxed in r²SCAN", "cell_A": [[7.6012, 6.0093, 0.0], [-7.6012, 6.0093, 0.0], [0.0, 0.0, 23.541]], "boundary_at_z_A": 11.77, "symbols": "Rh Rh Rh Rh Rh Rh Rh Rh Rh Rh Rh Rh Rh Rh Rh Rh Rh Rh Rh Rh Rh Rh Rh Rh Rh Rh Rh Rh Rh Rh Rh Rh Rh Rh Rh Rh Rh Rh Rh Rh Rh Rh Rh Rh Rh Rh Rh Rh Rh Rh Rh Rh Rh Rh Rh Rh Rh Rh Rh Rh Rh Rh Rh Rh Rh Rh Rh Rh Rh Rh Rh Rh Rh Rh Rh Rh Rh Rh Rh Rh Rh Rh Rh Rh Rh Rh Rh Rh Rh Rh Rh Rh Rh Rh Rh Rh Rh Rh Rh Rh Rh Rh Rh Rh Rh Rh Rh Rh Rh Rh Rh Rh Rh Rh Rh Rh Rh Rh Rh Rh Rh Rh Rh Rh Rh Rh Rh Rh Rh Rh Rh Rh Rh Rh Rh Rh Rh Rh Rh Rh Rh Rh Rh Rh Rh Rh Rh Rh Rh Rh Rh Rh Ru", "lowest_form_A": [[-1.9, 8.8, 0.58], [-3.8, 6.89, 0.99], [-1.9, 11.11, 1.77], [-1.9, 8.11, 21.77], [-3.8, 9.9, 22.55], [-1.9, 11.8, 22.96], [1.9, 2.79, 0.58], [0.0, 0.88, 0.99], [1.9, 5.11, 1.77], [1.9, 2.1, 21.77], [0.0, 3.89, 22.55], [1.9, 5.79, 22.96], [1.9, 8.8, 0.58], [0.0, 6.89, 0.99], [1.9, 11.11, 1.77], [1.9, 8.11, 21.77], [0.0, 9.9, 22.55], [1.9, 11.8, 22.96], [5.7, 8.8, 0.58], [3.8, 6.89, 0.99], [5.7, 11.11, 1.77], [5.7, 8.11, 21.77], [3.8, 9.9, 22.55], [5.7, 11.8, 22.96], [-3.8, 9.31, 2.26], [-1.9, 7.51, 2.84], [-3.8, 11.7, 3.47], [-1.9, 9.89, 4.09], [-3.81, 8.09, 4.67], [-1.91, 6.31, 5.24], [-3.8, 10.51, 5.84], [-1.89, 8.69, 6.47], [-3.82, 6.9, 7.09], [-1.89, 11.11, 7.62], [-3.78, 9.3, 8.16], [-1.95, 7.46, 8.92], [-1.84, 9.84, 9.94], [-3.77, 7.53, 11.72], [-1.77, 6.06, 11.18], [-1.86, 9.27, 12.35], [-3.82, 11.13, 12.84], [-1.88, 6.93, 13.53], [-3.75, 8.74, 14.13], [-1.9, 10.52, 14.67], [-3.8, 6.32, 15.28], [-1.88, 8.12, 15.91], [-3.8, 9.92, 16.51], [-1.91, 11.71, 17.07], [-3.8, 7.51, 17.67], [-1.9, 9.32, 18.3], [-3.8, 11.12, 18.89], [-1.9, 6.9, 19.45], [-3.8, 8.7, 20.07], [-1.9, 10.52, 20.7], [-3.8, 6.3, 21.28], [-0.0, 3.3, 2.26], [1.9, 1.5, 2.84], [-0.0, 5.7, 3.47], [1.9, 3.88, 4.1], [0.01, 2.09, 4.68], [1.9, 0.29, 5.26], [-0.01, 4.5, 5.84], [1.9, 2.68, 6.5], [0.01, 0.9, 7.1], [1.91, 5.07, 7.64], [-0.02, 3.3, 8.16], [1.9, 1.62, 9.09], [-0.03, 5.76, 9.35], [0.56, 3.63, 10.55], [-0.05, 1.5, 11.74], [1.9, -0.06, 11.19], [1.9, 3.24, 12.56], [0.0, 5.12, 12.83], [1.9, 0.88, 13.56], [-0.05, 2.73, 14.13], [1.9, 4.53, 14.74], [-0.01, 0.31, 15.28], [1.9, 2.12, 15.91], [-0.01, 3.91, 16.51], [1.9, 5.7, 17.09], [-0.01, 1.5, 17.67], [1.9, 3.31, 18.3], [0.0, 5.11, 18.89], [1.9, 0.88, 19.44], [-0.0, 2.69, 20.07], [1.9, 4.51, 20.7], [0.0, 0.3, 21.28], [0.0, 9.31, 2.25], [1.9, 7.5, 2.85], [0.0, 11.7, 3.47], [1.9, 9.89, 4.09], [-0.01, 8.11, 4.65], [1.9, 6.32, 5.25], [0.01, 10.51, 5.87], [1.9, 8.7, 6.47], [-0.01, 6.9, 7.03], [1.89, 11.14, 7.68], [-0.0, 9.28, 8.24], [1.91, 7.43, 8.86], [-0.01, 11.69, 9.49], [1.89, 9.8, 9.93], [0.02, 8.05, 10.77], [1.9, 5.99, 11.1], [1.89, 9.24, 12.33], [-0.01, 11.1, 12.84], [1.89, 6.91, 13.48], [0.0, 8.71, 14.06], [1.9, 10.5, 14.65], [0.0, 6.31, 15.28], [1.9, 8.11, 15.88], [0.01, 9.92, 16.48], [1.9, 11.71, 17.05], [0.0, 7.51, 17.68], [1.9, 9.32, 18.28], [-0.0, 11.11, 18.86], [1.9, 6.9, 19.46], [-0.0, 8.7, 20.07], [1.9, 10.52, 20.69], [-0.0, 6.31, 21.29], [3.8, 9.31, 2.24], [5.7, 7.51, 2.84], [3.8, 11.7, 3.47], [5.69, 9.89, 4.09], [3.81, 8.11, 4.65], [5.71, 6.31, 5.24], [3.78, 10.5, 5.87], [5.68, 8.68, 6.47], [3.81, 6.89, 7.04], [5.67, 11.11, 7.6], [3.79, 9.28, 8.24], [5.73, 7.45, 8.92], [3.81, 11.7, 9.49], [5.63, 9.84, 9.94], [3.78, 8.04, 10.76], [5.56, 6.04, 11.19], [5.66, 9.27, 12.35], [3.8, 11.1, 12.83], [5.67, 6.93, 13.53], [3.79, 8.71, 14.06], [5.69, 10.52, 14.67], [3.79, 6.32, 15.28], [5.68, 8.12, 15.91], [3.79, 9.92, 16.48], [5.71, 11.71, 17.07], [3.79, 7.51, 17.68], [5.7, 9.32, 18.3], [3.8, 11.11, 18.86], [5.7, 6.9, 19.45], [3.8, 8.7, 20.07], [5.7, 10.52, 20.7], [3.8, 6.31, 21.29], [-4.39, 9.7, 10.54], [-3.78, 11.81, 9.36]], "top_of_the_easiest_route_A": [[-1.9, 8.8, 0.58], [-3.8, 6.89, 0.99], [-1.9, 11.11, 1.77], [-1.9, 8.11, 21.77], [-3.8, 9.9, 22.55], [-1.9, 11.8, 22.96], [1.9, 2.79, 0.58], [0.0, 0.88, 0.99], [1.9, 5.11, 1.77], [1.9, 2.1, 21.77], [0.0, 3.89, 22.55], [1.9, 5.79, 22.96], [1.9, 8.8, 0.58], [0.0, 6.89, 0.99], [1.9, 11.11, 1.77], [1.9, 8.11, 21.77], [0.0, 9.9, 22.55], [1.9, 11.8, 22.96], [5.7, 8.8, 0.58], [3.8, 6.89, 0.99], [5.7, 11.11, 1.77], [5.7, 8.11, 21.77], [3.8, 9.9, 22.55], [5.7, 11.8, 22.96], [-3.8, 9.3, 2.26], [-1.9, 7.5, 2.84], [-3.8, 11.69, 3.48], [-1.89, 9.89, 4.1], [-3.8, 8.08, 4.68], [-1.91, 6.3, 5.25], [-3.8, 10.49, 5.87], [-1.91, 8.67, 6.5], [-3.81, 6.89, 7.12], [-1.89, 11.09, 7.61], [-3.79, 9.29, 8.27], [-1.93, 7.45, 8.93], [-1.64, 9.82, 9.94], [-3.79, 7.49, 11.68], [-1.78, 6.03, 11.2], [-1.86, 9.3, 12.36], [-3.83, 11.24, 12.93], [-1.9, 6.95, 13.52], [-3.8, 8.77, 14.1], [-1.9, 10.56, 14.68], [-3.81, 6.34, 15.27], [-1.9, 8.15, 15.9], [-3.8, 9.94, 16.5], [-1.91, 11.73, 17.07], [-3.81, 7.53, 17.67], [-1.9, 9.33, 18.3], [-3.81, 11.13, 18.88], [-1.91, 6.91, 19.44], [-3.8, 8.71, 20.07], [-1.9, 10.52, 20.7], [-3.8, 6.31, 21.28], [0.0, 3.29, 2.26], [1.91, 1.5, 2.84], [-0.0, 5.68, 3.48], [1.9, 3.87, 4.1], [0.02, 2.08, 4.67], [1.91, 0.28, 5.25], [-0.01, 4.48, 5.85], [1.92, 2.67, 6.51], [0.02, 0.87, 7.06], [1.9, 5.04, 7.67], [-0.07, 3.26, 8.15], [1.91, 1.47, 8.97], [-0.03, 5.72, 9.4], [1.29, 3.74, 10.14], [-0.08, 1.82, 11.2], [1.83, -0.02, 11.19], [1.84, 3.28, 12.48], [0.01, 5.16, 12.86], [1.88, 0.92, 13.53], [-0.06, 2.74, 14.09], [1.88, 4.55, 14.72], [-0.01, 0.34, 15.27], [1.89, 2.14, 15.89], [-0.02, 3.93, 16.49], [1.9, 5.72, 17.08], [-0.01, 1.52, 17.67], [1.89, 3.32, 18.3], [-0.01, 5.12, 18.87], [1.89, 0.9, 19.44], [-0.0, 2.7, 20.07], [1.9, 4.51, 20.7], [0.0, 0.3, 21.28], [-0.0, 9.3, 2.25], [1.9, 7.5, 2.84], [0.01, 11.69, 3.47], [1.9, 9.88, 4.08], [-0.01, 8.09, 4.67], [1.9, 6.29, 5.25], [0.02, 10.49, 5.86], [1.93, 8.67, 6.45], [-0.01, 6.88, 7.04], [1.93, 11.09, 7.66], [0.05, 9.25, 8.19], [1.91, 7.45, 8.86], [0.02, 11.67, 9.45], [1.91, 9.8, 9.95], [0.04, 8.02, 10.8], [1.92, 6.09, 11.14], [1.89, 9.25, 12.35], [-0.02, 11.16, 12.85], [1.89, 6.94, 13.53], [0.0, 8.75, 14.07], [1.89, 10.54, 14.65], [-0.02, 6.35, 15.28], [1.9, 8.14, 15.9], [-0.0, 9.94, 16.48], [1.89, 11.73, 17.05], [-0.0, 7.53, 17.67], [1.89, 9.34, 18.29], [-0.01, 11.12, 18.87], [1.89, 6.91, 19.45], [-0.0, 8.71, 20.07], [1.9, 10.52, 20.7], [-0.0, 6.31, 21.28], [3.8, 9.31, 2.24], [5.71, 7.5, 2.84], [3.8, 11.7, 3.47], [5.7, 9.89, 4.09], [3.8, 8.09, 4.63], [5.72, 6.3, 5.24], [3.8, 10.49, 5.87], [5.68, 8.66, 6.44], [3.8, 6.89, 7.0], [5.68, 11.08, 7.64], [3.84, 9.26, 8.28], [5.77, 7.46, 8.95], [3.83, 11.63, 9.53], [-3.78, 11.84, 9.33], [3.84, 8.09, 10.78], [5.6, 6.03, 11.18], [5.65, 9.31, 12.34], [3.78, 11.11, 12.83], [5.69, 6.96, 13.52], [3.78, 8.73, 14.06], [5.68, 10.55, 14.66], [3.79, 6.35, 15.31], [5.68, 8.14, 15.91], [3.79, 9.94, 16.48], [5.69, 11.74, 17.06], [3.79, 7.54, 17.69], [5.7, 9.34, 18.3], [3.79, 11.12, 18.87], [5.7, 6.91, 19.45], [3.8, 8.72, 20.08], [5.7, 10.52, 20.7], [3.8, 6.31, 21.29], [-3.95, 9.83, 10.81], [5.74, 9.81, 9.95]]}, "notes_on_the_results": {"doubts": ["For Ru as an interstitial, or on a site beside an interstitial Rh atom, at the boundary: its highest hop along [1-30] moves 7 atoms at once, by 9.8 Å in all, in a cell only 9.7 Å wide, so its barrier may depend on that width.", "For Ru in place of Rh, with one Rh vacancy, in the perfect crystal: the final single point at its highest point in any direction is magnetic, which lowers it by 0.15 eV in r²SCAN, and it wasn't relaxed in that state."]}, "run_times": ["search for forms and paths on the learned potential PET-MAD, 20 runs (107 to 153 atoms): 2 to 3,655 s each on 8 vCPUs (AMD EPYC, Intel Xeon).", "search for forms and paths on the learned potential PET-MAD, 2 runs (151 to 153 atoms): 2,315 to 8,556 s each on 16 vCPUs (AMD EPYC).", "r²SCAN relaxations of forms, paths and saddles in the DFT code, 96 runs (107 to 153 atoms): 159 to 8,453 s each on 8 vCPUs (AMD EPYC, AMD EPYC 9755, Intel Xeon, Intel Xeon 6975P-C).", "r²SCAN single point, with a search for lower electronic states, in the DFT code, 32 runs (151 to 153 atoms): 44 to 89 s each on one H100.", "PBEsol stresses of the perfect crystal, for its lattice, in the DFT code (1 atoms): 6 s on 16 vCPUs (AMD EPYC).", "PBEsol single point, with a search for lower electronic states, in the DFT code, 12 runs (151 to 153 atoms): 23 to 47 s each on one H100.", "RPBE stresses of the perfect crystal, for its lattice, in the DFT code (1 atoms): 5 s on 16 vCPUs (AMD EPYC).", "RPBE single point, with a search for lower electronic states, in the DFT code, 12 runs (151 to 153 atoms): 26 to 39 s each on one H100.", "r²SCAN single point, with a search for lower electronic states, in the DFT code, 2 runs (108 to 152 atoms): 39 to 40 s each on one H200.", "PBEsol single point, with a search for lower electronic states, in the DFT code (152 atoms): 24 s on one H200.", "RPBE single point, with a search for lower electronic states, in the DFT code (152 atoms): 23 s on one H200.", "r²SCAN single point, with a search for lower electronic states, in the DFT code, 6 runs (107 to 108 atoms): 379 to 573 s each on 16 vCPUs (AMD EPYC, Intel Xeon).", "PBEsol single point, with a search for lower electronic states, in the DFT code, 5 runs (107 to 108 atoms): 139 to 651 s each on 8 vCPUs (AMD EPYC, Intel Xeon).", "RPBE single point, with a search for lower electronic states, in the DFT code, 5 runs (107 to 108 atoms): 259 to 715 s each on 8 vCPUs (AMD EPYC, Intel Xeon)."]}